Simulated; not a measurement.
{"formula": "InNb4S8", "space_group": "P6_3/mmc", "property": "Bader charges", "method": {"name": "r²SCAN, with Bader's analysis of the density", "program": "our DFT code", "known_error": "In our tests on over 100 crystals, our DFT code's and VASP's mean charges of an element differed by 0.01 e in the median, and by about 0.3 e at most, in perchlorates, where our DFT code's match a calculation with all the electrons."}, "notes": ["Sites are numbered by element in the order of the structure's list, and are given only where an element's atoms differ by 0.05 e or more.", "A Bader charge is not an oxidation state: in a salt it's usually smaller, and in an alloy it also counts how the atoms share the space.", "Our own script averages the atoms' charges, and gives any maximum of the density on a bond between two like atoms of a non-metal or metalloid to those atoms.", "Electrons between the atoms, as in an electride, count as an atom's unless the density has a maximum there."], "caution": "The crystal's structure or ground state is in some doubt; see the notes after the results.", "values": {"mean_charges_e": {"In": 1.42, "Nb": 1.59, "S": -0.97}, "charges_of_unlike_sites_e": {"S1": -0.9, "S2": -1.0}, "mean_basin_volumes_Å3": {"In": 15.8, "Nb": 13.2, "S": 23.7}}, "structure": {"cell": {"a": 6.742, "c": 13.124}, "sites": [["In", "2a", 0, 0, 0], ["Nb", "2b", 0, 0, 0.25], ["Nb", "6h", 0.4934, 0.9868, 0.25], ["S", "4f", "1/3", "2/3", 0.129], ["S", "12k", 0.1692, 0.3384, 0.6325]], "relaxed_in": "r²SCAN", "starting_structure": "a guess, made by putting other elements into another crystal's structure, and relaxing or resizing it with learned potentials"}, "ground_state": {"method": "r²SCAN", "program": "our DFT code", "energy_above_hull_meV_per_atom": 0, "magnetic_order": "none"}, "notes_on_the_results": {"notes": ["The remaining notes are on the crystal's structure and ground state.", "Learned potentials relaxed some other structures of this formula and put them higher, and DFT didn't calculate them, so one may still be lower."]}, "run_times": {"this_property": ["Our DFT code, r²SCAN single point with Bader charges (26 atoms, 256 k-points): 27 s on 16 vCPUs (AMD EPYC)."]}}